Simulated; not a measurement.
{"formula": "La2GdB10O19", "space_group": "C2", "property": "band gap", "method": {"name": "HSE06, without phonons or spin–orbit coupling", "program": "dft", "known_error": "In our tests on 150 semiconductors to which it gave 1 to 4 eV, HSE06 missed the measured gap by 0.3 eV on average, and was up to about 1 eV too narrow in ionic ones."}, "notes": ["The least direct gap is taken within one spin.", "HSE06's band edges were sought on its k-mesh, at points where the ground state's bands lie at or near their edges, and where its own levels pointed to a narrower gap. So a place that symmetry doesn't fix is usually taken from those bands, and is only rough.", "HSE06 with spin–orbit coupling isn't set up here for magnets.", "Coordinates of k are in the reciprocal axes of the conventional cell.", "The remaining notes are on the crystal's structure and ground state.", "r²SCAN can choose the wrong magnetic order, or give one to a crystal that really has none."], "caution": "The crystal's structure or ground state is in some doubt; see the notes after the results.", "values": {"band_gap_eV": 2.73, "gap_type": "between opposite spins", "valence_top_at": "near k = (0, 0.4, 0.44)", "conduction_bottom_at": "Γ", "least_direct_gap_eV": 3.74, "least_direct_gap_at": "Γ", "band_gap_with_spin_orbit_eV": null}, "structure": {"cell": {"a": 10.925, "b": 6.594, "c": 9.145, "beta": 92.23}, "sites": [["La", "4c", 0.1599, 0, 0.6386], ["Gd", "2a", 0, 0.1911, 0], ["B", "4c", 0.0325, 0.6761, 0.3813], ["B", "4c", 0.0721, 0.3119, 0.3774], ["B", "4c", 0.1124, 0.4489, 0.7641], ["B", "4c", 0.1732, 0.9835, 0.3007], ["B", "4c", 0.2282, 0.9829, 0.0342], ["O", "2b", 0, 0.2403, 0.5], ["O", "4c", 0.0119, 0.2975, 0.7552], ["O", "4c", 0.0751, 0.8806, 0.3788], ["O", "4c", 0.0714, 0.6477, 0.714], ["O", "4c", 0.1187, 0.5188, 0.3898], ["O", "4c", 0.1417, 0.0025, 0.1425], ["O", "4c", 0.1499, 0.4527, 0.9257], ["O", "4c", 0.1815, 0.1864, 0.3679], ["O", "4c", 0.1803, 0.0102, 0.8984], ["O", "4c", 0.214, 0.3723, 0.6814]], "relaxed_in": "r²SCAN", "starting_structure": "a guess, made by putting other elements into another crystal's structure, and relaxing or resizing it with learned potentials"}, "ground_state": {"method": "r²SCAN", "program": "dft", "energy_above_hull_meV_per_atom": 42, "band_gap_eV": 1.25, "magnetic_order": "ferromagnetic", "kind_of_order_is_decided_in_this_method": false}, "notes_on_the_results": {"notes": ["The valence top is in the majority spin, and the conduction bottom in the other.", "The remaining notes are on the crystal's structure and ground state.", "The crystal's relaxation moved far from the starting structure.", "The magnetic order is undecided, since the lowest states are too close to rank with confidence."]}, "run_times": {"this_property": ["HSE06 single point with band energies (32 atoms, 24 k-points, bands at 5 k-points, spin-polarised): 2.1 min on 16 vCPUs (Intel Xeon)."]}}